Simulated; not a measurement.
{"material": "Pm-3m ScPt₃(100) on P6₃mc BeO(10-10)", "family": "metals on semiconductors and insulators", "design": {"substrate": "BeO", "film": "ScPt3", "fit": 1}, "method": "One abrupt interface between two stoichiometric slabs in vacuum, at 0 K, with the film strained to the substrate. Each crystal was relaxed beforehand in r²SCAN+rVV10 in VASP. The learned potential PET-MAD ranked its faces and endings, and with D3 chose the arrangement, and but for a ferromagnet set the film's thinning and inner displacements and each slab's far face, which DFT holds as they are. r²SCAN+rVV10 in our DFT code (PAW, 480 eV, dipole correction) relaxed up to 6 Å on each side of the interface, and the same atoms of each slab alone, for up to three pairs of endings. The values are those of the pair with the highest work of separation less what its two cuts cost in the potential. Band edges are those of the unstrained bulk crystals in HSE06, plus any spin–orbit shift from r²SCAN in VASP, lined up by the atoms' potentials in each slab's middle, and followed to the interface along any field there.", "check_against_measurements": {"summary": "The barriers were compared with published measurements on 249 pairs, whatever face was measured and with a pair's two barriers related by its measured gap, and were 0.45 eV off for electrons and 0.53 for holes (root mean square), with the largest misses on wide gaps. Their differences between two substrates under one metal beat predicting none, though for electrons only narrowly without the gaps of over 5 eV, but those between two metals on one substrate didn't: they were 0.44 eV off against 0.38, though 70% of those measured at 0.2 eV or more had the right sign. The works were compared with those of 62 pairs, mostly from liquid drops on ceramics or glass and then raised by 28% (the median by which the solid metals' calculated surface energies exceed their liquids' measured surface tensions), and were 0.76 J/m² too high on average, most of all on nitrides, SiC and diamond, and their differences were worse than predicting none (1.04 against 0.54 J/m²). The dipole is unchecked. Where two metals' barriers were calculated to differ by 0.65 eV or more, the measured difference was typically a third of that, so a ranking of metals is the calculation's, and may not hold in real contacts. The 25 electron barriers that were calculated at 0.6 eV or less, with 1.5 eV or more for holes, were 0.5 eV too low on average. About a fifth of the library was added after this comparison: most of its magnets, ordered alloys and semimetals, every crystal of over 24 atoms, and those with Pr, Nd or a noble gas. Eleven electron barriers with those metals, seven of them Cr's, were then 0.77 eV off, or 0.43 without Cr on BN, which was 2.2 eV too low. Three more were stopped unfinished.", "properties": {"electron barrier": {"bar": "missed, with an error in a change of substrate of 0.63 eV, against a bar of 0.40 and 1.31 for predicting no change", "least_change_taken_as_resolved": "0.65 eV"}, "hole barrier": {"bar": "missed, with an error in a change of substrate of 0.80 eV, against a bar of 0.40 and 1.71 for predicting no change", "least_change_taken_as_resolved": "0.8 eV"}}, "failed": {"a barrier's change between two metals on one substrate": "an error of 0.44 eV, against a bar of 0.40 and 0.38 for predicting no change", "work of separation": "an error in a change of 1.04 J/m², against a bar of 0.45 and 0.54 for predicting no change"}}, "known_limit": "Against measurements of liquid metals on crystals with a gap, this method's works of separation did worse than predicting no change. They are those of ideal, clean faces, and can be many times the measured ones, above all on diamond, SiC and nitrides. Where a line on other endings gives only their values, their warnings weren't printed. Such an ending may have a field, charge in its bands, next to no gap or rearranged atoms, as about half of those in a test of junctions did.", "warnings": ["Nothing tests whether the two crystals would react, or whether this interface could be grown. Other faces, endings or oxygen contents can give very different values."], "substrate": {"formula": "BeO", "space_group": "P6_3mc", "lattice_lengths_A": [2.689, 2.689, 4.366], "face": "(10-10)", "cells_in_the_ending": 1, "outer_planes_before_relaxing": "BeO, BeO at 0.8 Å, BeO at 2.3 Å", "hse06_gap_eV": 9.59, "spin_orbit_coupling_included": false, "bare_ionisation_energy_eV": 8.48, "bare_electron_affinity_eV": -1.11}, "film": {"formula": "ScPt3", "space_group": "Pm-3m", "lattice_lengths_A": [3.973, 3.973, 3.973], "face": "(100)", "cells_in_the_ending": 1, "outer_planes_before_relaxing": "ScPt, Pt₂ at 2.0 Å", "bare_work_function_eV": 4.63}, "fit": "3 cells of ScPt₃(100) on 4 of BeO(10-10), with [011] along [1-210], in 47.0 Å² and 148 atoms; the film is strained by +3.6% and −4.3% in the plane and +0.5% along its normal", "values": {"electron_barrier_eV": 5.12, "hole_barrier_eV": 4.47, "work_of_separation_J_per_m2": 1.44, "shortest_distance_across_A": 2.15, "interface_dipole_eV": 0.62}, "standard_errors": {}, "definitions": {"electron_barrier_eV": "The substrate's conduction edge less the Fermi level.", "hole_barrier_eV": "The Fermi level less the substrate's valence edge.", "work_of_separation_J_per_m2": "The energy to part the interface into two relaxed slabs, with the film still strained.", "shortest_distance_across_A": "The shortest distance between an atom of the substrate and one of the film.", "interface_dipole_eV": "How far joining raises the film's levels against the substrate's, from where a common vacuum level puts them."}, "search": ["the learned potential PET-MAD, with D3's dispersion, relaxed 32 placings of 2 pairs of endings, and has a work of separation of 1.74 J/m² for this one", "BeO ends, before relaxing and in one cell of its face, in BeO, BeO at 0.8 Å, BeO at 2.3 Å", "ScPt₃ ends, before relaxing and in one cell of its face, in ScPt, Pt₂ at 2.0 Å"], "other_endings": ["in the same DFT with ScPt₃ ending in Pt₂, ScPt at 2.0 Å, which ranks 0.34 J/m² behind: electron barrier 5.79 eV, hole barrier 3.80 eV, dipole +0.59 eV and work of separation 1.09 J/m²"], "bonding": "shortest distance across 2.15 Å (Sc–O, the film's atom first); contacts within 1.17 times their covalent radii and 0.7 Å of both atoms' shortest: Sc–O 4.3 per nm² at 2.15–2.18 Å, Pt–O 2.1 per nm² at 2.29 Å, Pt–Be 6.4 per nm² at 2.30–2.53 Å, Sc–Be 4.3 per nm² at 2.69–2.92 Å", "structure": {"cell_A": [[-5.377, 0.0, 0.0], [-2.689, -8.732, 0.0], [0.0, 0.0, 40.32]], "symbols": "Be O Be O Be O Be O Be O Be O Be O Be O Be O Be O Be O Be O Be O Be O Be O Be O Be O Be O Be O Be O Be O Be O Be O Be O Be O Be O Be O Be O Be O Be O Be O Be O Be O Be O Be O Be O Be O Be O Be O Be O Be O Be O Be O Be O Be O Be O Be O Be O Be O Be O Be O Be O Be O Be O Be O Be O Pt Pt Sc Pt Pt Pt Sc Pt Pt Pt Sc Pt Pt Pt Sc Pt Pt Pt Sc Pt Pt Pt Sc Pt Pt Pt Sc Pt Pt Pt Sc Pt Pt Pt Sc Pt", "substrate_atoms": 112, "positions_from_the_learned_potential_A": [[-2.69, -0.14, 6.98], [-2.69, -1.62, 6.76], [-4.03, -2.17, 7.39], [-4.04, -3.83, 7.46], [-4.03, -0.02, 9.08], [-4.03, -1.64, 9.05], [-2.69, -2.17, 9.8], [-2.69, -3.83, 9.81], [-2.69, -0.0, 11.36], [-2.69, -1.65, 11.36], [-4.03, -2.18, 12.14], [-4.03, -3.83, 12.14], [-4.03, -0.0, 13.69], [-4.03, -1.65, 13.69], [-2.69, -2.18, 14.47], [-2.69, -3.83, 14.47], [-2.69, -0.0, 16.02], [-2.69, -1.65, 16.02], [-4.03, -2.18, 16.8], [-4.03, -3.83, 16.8], [-6.72, -8.73, 18.34], [-4.03, -1.65, 18.37], [-5.41, -2.19, 19.07], [-5.38, -3.82, 19.12], [-5.35, -8.72, 20.7], [-2.66, -1.64, 20.68], [-4.03, -2.28, 21.0], [-4.03, -3.74, 21.42], [-5.38, -0.14, 6.98], [-5.38, -1.62, 6.76], [-1.35, -2.17, 7.39], [-1.35, -3.83, 7.46], [-1.34, -0.02, 9.08], [-1.35, -1.64, 9.05], [-5.38, -2.17, 9.8], [-5.38, -3.83, 9.81], [-5.38, -0.0, 11.36], [-5.38, -1.65, 11.36], [-1.34, -2.18, 12.14], [-1.34, -3.83, 12.14], [-1.34, -0.0, 13.69], [-1.34, -1.65, 13.69], [-5.38, -2.18, 14.47], [-5.38, -3.83, 14.47], [-5.38, -0.0, 16.02], [-5.38, -1.65, 16.02], [-1.34, -2.18, 16.8], [-1.34, -3.83, 16.8], [-4.03, -8.72, 18.33], [-1.34, -1.64, 18.34], [-2.66, -2.19, 19.07], [-2.69, -3.82, 19.12], [-2.71, -8.72, 20.7], [-5.4, -1.64, 20.68], [-1.34, -2.26, 21.57], [-1.34, -3.9, 21.45], [-2.69, -4.51, 6.98], [-2.69, -5.99, 6.76], [-4.03, -6.54, 7.39], [-4.04, -8.19, 7.46], [-4.03, -4.38, 9.08], [-4.03, -6.01, 9.05], [-2.69, -6.54, 9.8], [-2.69, -8.2, 9.81], [-2.69, -4.37, 11.36], [-2.69, -6.02, 11.36], [-4.03, -6.55, 12.14], [-4.03, -8.2, 12.14], [-4.03, -4.37, 13.69], [-4.03, -6.02, 13.69], [-2.69, -6.55, 14.47], [-2.69, -8.2, 14.47], [-2.69, -4.37, 16.02], [-2.69, -6.02, 16.02], [-4.03, -6.55, 16.8], [-4.03, -8.2, 16.8], [-4.03, -4.36, 18.33], [-4.03, -6.01, 18.35], [-5.37, -6.56, 19.09], [-5.37, -8.2, 19.13], [-2.69, -4.36, 20.68], [-2.69, -6.0, 20.66], [-4.03, -6.51, 21.4], [-4.03, -8.13, 21.47], [-5.38, -4.51, 6.98], [-5.38, -5.99, 6.76], [-6.72, -6.54, 7.39], [-6.72, -8.19, 7.46], [-6.72, -4.38, 9.08], [-6.72, -6.01, 9.05], [-5.38, -6.54, 9.8], [-5.38, -8.2, 9.81], [-5.38, -4.37, 11.36], [-5.38, -6.02, 11.36], [-6.72, -6.55, 12.14], [-6.72, -8.2, 12.14], [-6.72, -4.37, 13.69], [-6.72, -6.02, 13.69], [-5.38, -6.55, 14.47], [-5.38, -8.2, 14.47], [-5.38, -4.37, 16.02], [-5.38, -6.02, 16.02], [-6.72, -6.55, 16.8], [-6.72, -8.2, 16.8], [-6.72, -4.37, 18.33], [-6.72, -6.01, 18.36], [-2.69, -6.56, 19.09], [-2.69, -8.2, 19.13], [-5.38, -4.36, 20.68], [-5.38, -6.0, 20.67], [-6.72, -6.64, 21.27], [-6.72, -8.19, 21.4], [-5.38, -0.71, 33.56], [-5.38, -3.62, 33.56], [-4.04, -2.16, 31.7], [-1.35, -2.17, 31.64], [-5.38, -0.71, 29.67], [-5.38, -3.62, 29.67], [-4.04, -2.16, 27.68], [-1.35, -2.17, 27.69], [-5.36, -0.63, 25.71], [-5.38, -3.68, 25.71], [-4.04, -2.28, 23.87], [-1.35, -2.08, 23.9], [-2.69, -3.62, 33.56], [-2.69, -6.53, 33.56], [-6.73, -5.08, 31.7], [-4.04, -5.08, 31.64], [-2.69, -3.62, 29.67], [-2.69, -6.53, 29.67], [-6.72, -5.11, 27.72], [-4.04, -5.1, 27.7], [-2.69, -3.68, 25.71], [-2.69, -6.54, 25.68], [-6.72, -4.67, 23.45], [-4.04, -5.3, 23.68], [-5.38, -6.53, 33.56], [-2.69, -0.71, 33.56], [-4.04, -7.99, 31.7], [-6.73, -7.99, 31.64], [-5.38, -6.53, 29.67], [-2.69, -0.71, 29.67], [-4.04, -7.96, 27.71], [-6.73, -7.97, 27.7], [-5.39, -6.54, 25.68], [-2.71, -0.63, 25.72], [-4.03, -8.16, 23.58], [-6.73, -7.5, 23.54]], "relaxed_positions_A": [[-2.69, -0.14, 6.98], [-2.69, -1.62, 6.76], [-4.03, -2.17, 7.39], [-4.04, -3.83, 7.46], [-4.03, -0.02, 9.08], [-4.03, -1.64, 9.05], [-2.69, -2.17, 9.8], [-2.69, -3.83, 9.81], [-2.69, -0.0, 11.36], [-2.69, -1.65, 11.36], [-4.03, -2.18, 12.14], [-4.03, -3.83, 12.14], [-4.03, -0.0, 13.69], [-4.03, -1.65, 13.69], [-2.69, -2.18, 14.47], [-2.69, -3.83, 14.47], [-2.69, -0.0, 16.02], [-2.69, -1.65, 16.02], [-4.03, -2.18, 16.8], [-4.03, -3.83, 16.8], [-6.72, -8.74, 18.37], [-4.03, -1.66, 18.36], [-5.41, -2.19, 19.1], [-5.38, -3.83, 19.12], [-5.36, -8.74, 20.75], [-2.67, -1.66, 20.69], [-4.03, -2.32, 21.08], [-4.03, -3.81, 21.41], [-5.38, -0.14, 6.98], [-5.38, -1.62, 6.76], [-1.35, -2.17, 7.39], [-1.35, -3.83, 7.46], [-1.34, -0.02, 9.08], [-1.35, -1.64, 9.05], [-5.38, -2.17, 9.8], [-5.38, -3.83, 9.81], [-5.38, -0.0, 11.36], [-5.38, -1.65, 11.36], [-1.34, -2.18, 12.14], [-1.34, -3.83, 12.14], [-1.34, -0.0, 13.69], [-1.34, -1.65, 13.69], [-5.38, -2.18, 14.47], [-5.38, -3.83, 14.47], [-5.38, -0.0, 16.02], [-5.38, -1.65, 16.02], [-1.34, -2.18, 16.8], [-1.34, -3.83, 16.8], [-4.03, -8.73, 18.36], [-1.34, -1.65, 18.34], [-2.66, -2.19, 19.1], [-2.69, -3.83, 19.12], [-2.71, -8.74, 20.75], [-5.39, -1.66, 20.69], [-1.34, -2.27, 21.62], [-1.34, -3.91, 21.45], [-2.69, -4.51, 6.98], [-2.69, -5.99, 6.76], [-4.03, -6.54, 7.39], [-4.04, -8.19, 7.46], [-4.03, -4.38, 9.08], [-4.03, -6.01, 9.05], [-2.69, -6.54, 9.8], [-2.69, -8.2, 9.81], [-2.69, -4.37, 11.36], [-2.69, -6.02, 11.36], [-4.03, -6.55, 12.14], [-4.03, -8.2, 12.14], [-4.03, -4.37, 13.69], [-4.03, -6.02, 13.69], [-2.69, -6.55, 14.47], [-2.69, -8.2, 14.47], [-2.69, -4.37, 16.02], [-2.69, -6.02, 16.02], [-4.03, -6.55, 16.8], [-4.03, -8.2, 16.8], [-4.03, -4.37, 18.35], [-4.03, -6.02, 18.34], [-5.37, -6.57, 19.11], [-5.37, -8.21, 19.13], [-2.68, -4.39, 20.7], [-2.68, -6.02, 20.65], [-4.03, -6.51, 21.41], [-4.03, -8.12, 21.47], [-5.38, -4.51, 6.98], [-5.38, -5.99, 6.76], [-6.72, -6.54, 7.39], [-6.72, -8.19, 7.46], [-6.72, -4.38, 9.08], [-6.72, -6.01, 9.05], [-5.38, -6.54, 9.8], [-5.38, -8.2, 9.81], [-5.38, -4.37, 11.36], [-5.38, -6.02, 11.36], [-6.72, -6.55, 12.14], [-6.72, -8.2, 12.14], [-6.72, -4.37, 13.69], [-6.72, -6.02, 13.69], [-5.38, -6.55, 14.47], [-5.38, -8.2, 14.47], [-5.38, -4.37, 16.02], [-5.38, -6.02, 16.02], [-6.72, -6.55, 16.8], [-6.72, -8.2, 16.8], [-6.72, -4.37, 18.35], [-6.72, -6.02, 18.34], [-2.69, -6.57, 19.11], [-2.69, -8.21, 19.13], [-5.39, -4.39, 20.7], [-5.38, -6.02, 20.65], [-6.72, -6.63, 21.33], [-6.72, -8.2, 21.42], [-5.38, -0.52, 33.59], [-5.38, -3.43, 33.59], [-4.03, -1.98, 31.73], [-1.35, -1.98, 31.66], [-5.38, -0.52, 29.7], [-5.38, -3.43, 29.7], [-4.03, -1.99, 27.7], [-1.35, -1.99, 27.7], [-5.37, -0.45, 25.76], [-5.37, -3.52, 25.74], [-4.03, -1.99, 23.98], [-1.34, -1.94, 23.89], [-2.69, -3.43, 33.59], [-2.69, -6.34, 33.59], [-6.72, -4.89, 31.73], [-4.04, -4.89, 31.66], [-2.69, -3.44, 29.7], [-2.69, -6.34, 29.7], [-6.72, -4.92, 27.71], [-4.03, -4.92, 27.73], [-2.69, -3.52, 25.73], [-2.69, -6.35, 25.68], [-6.72, -4.57, 23.53], [-4.03, -5.21, 23.57], [-5.38, -6.34, 33.59], [-2.69, -0.52, 33.59], [-4.03, -7.8, 31.73], [-6.72, -7.8, 31.66], [-5.38, -6.35, 29.7], [-2.69, -0.52, 29.7], [-4.03, -7.77, 27.71], [-6.72, -7.77, 27.73], [-5.38, -6.35, 25.68], [-2.7, -0.46, 25.76], [-4.04, -8.04, 23.62], [-6.73, -7.47, 23.58]], "largest_force_eV_per_A": 0.048}, "run_times": ["structure search with the learned potential PET-MAD and D3 (148 atoms): 347 s on 16 vCPUs (AMD EPYC).", "r²SCAN+rVV10 potentials and edges of a bulk crystal in our DFT code (4 atoms): 3 s on 16 vCPUs (AMD EPYC).", "HSE06 band edges of a bulk crystal in our DFT code (4 atoms): 4 s on 16 vCPUs (AMD EPYC).", "r²SCAN+rVV10 relaxation of a slab in our DFT code, 5 runs (36 to 148 atoms): 35 to 365 s each on 16 vCPUs (AMD EPYC).", "r²SCAN+rVV10 single point of a slab in our DFT code, 5 runs (36 to 148 atoms): 31 to 161 s each on 16 vCPUs (AMD EPYC, Intel Xeon)."]}